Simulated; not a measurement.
{"material": "P6₃/mmc Sr(10-10) on P6₃mc GaN(10-10)", "family": "metals on semiconductors and insulators", "design": {"substrate": "GaN", "film": "Sr", "fit": 1}, "method": "One abrupt interface between two stoichiometric slabs in vacuum, at 0 K, with the film strained to the substrate. Indices are on the axes of each space group's standard setting. Each crystal was relaxed beforehand in r²SCAN+rVV10 in VASP. The learned potential PET-MAD ranked its faces and endings, and with D3 chose the arrangement, and but for magnetic metals and some other magnets set the film's thinning and inner displacements and each slab's far face, which DFT holds as they are. r²SCAN+rVV10 in our DFT code (PAW, 480 eV, dipole correction) relaxed up to 6 Å on each side of the interface, and the same atoms of each slab alone, for up to three pairs of endings. The values are those of the pair with the highest work of separation less the cost of its two cuts, which is the potential's less what the bare slabs gain in DFT. Band edges are those of the unstrained bulk crystals in HSE06, plus any spin–orbit shift from r²SCAN in VASP, lined up by the atoms' potentials in each slab's middle, and followed to the interface along any field there.", "check_against_measurements": {"summary": "The barriers were compared with published measurements on 249 pairs, whatever face was measured and with a pair's two barriers related by its measured gap, and were 0.45 eV off for electrons and 0.53 for holes (root mean square), with the largest misses on wide gaps. Their differences between two substrates under one metal beat predicting none, though for electrons only narrowly without the gaps of over 5 eV, but those between two metals on one substrate didn't: they were 0.44 eV off against 0.38, though 70% of those measured at 0.2 eV or more had the right sign. The works were compared with those of 62 pairs, mostly from liquid drops on ceramics or glass and then raised by 28% (the median by which the solid metals' calculated surface energies exceed their liquids' measured surface tensions), and were 0.76 J/m² too high on average, most of all on nitrides, SiC and diamond, and their differences were worse than predicting none (1.04 against 0.54 J/m²). The dipole is unchecked. Where two metals' barriers were calculated to differ by 0.65 eV or more, the measured difference was typically a third of that, so a ranking of metals is the calculation's, and may not hold in real contacts. The 25 electron barriers that were calculated at 0.6 eV or less, with 1.5 eV or more for holes, were 0.5 eV too low on average. About a fifth of the library was added after this comparison: most of its magnets, ordered alloys and semimetals, every crystal of over 24 atoms, and those with Pr, Nd or a noble gas. Eleven electron barriers with those metals, seven of them Cr's, were then 0.77 eV off, or 0.43 without Cr on BN, which was 2.2 eV too low. Three more were stopped unfinished.", "properties": {"electron barrier": {"bar": "missed, with an error in a change of substrate of 0.63 eV, against a bar of 0.40 and 1.31 for predicting no change", "least_change_taken_as_resolved": "0.65 eV"}, "hole barrier": {"bar": "missed, with an error in a change of substrate of 0.80 eV, against a bar of 0.40 and 1.71 for predicting no change", "least_change_taken_as_resolved": "0.8 eV"}}, "failed": {"a barrier's change between two metals on one substrate": "an error of 0.44 eV, against a bar of 0.40 and 0.38 for predicting no change", "work of separation": "an error in a change of 1.04 J/m², against a bar of 0.45 and 0.54 for predicting no change"}}, "known_limit": "Against measurements of liquid metals on crystals with a gap, this method's works of separation did worse than predicting no change. They are those of ideal, clean faces, and can be many times the measured ones, above all on diamond, SiC and nitrides.", "warnings": ["Nothing tests how far the two crystals would react in time, or whether this interface could be grown. Other faces, endings or oxygen contents can give very different values."], "caution": "Some of these results are doubtful; see the notes after them.", "substrate": {"formula": "GaN", "space_group": "P6_3mc", "lattice_lengths_A": [3.182, 3.182, 5.183], "face": "(10-10)", "cells_in_the_ending": 1, "outer_planes_before_relaxing": "GaN, GaN at 0.9 Å, GaN at 2.8 Å", "on_the_relaxed_bare_face": "each element's outermost atom lies at a depth of 0.0 Å for N and 0.2 Å for Ga", "hse06_gap_eV": 3.2, "r2scan_rvv10_gap_without_spin_orbit_coupling_eV": 2.32, "spin_orbit_coupling_included": true, "bare_ionisation_energy_eV": 6.54, "bare_electron_affinity_eV": 3.34}, "film": {"formula": "Sr", "space_group": "P6_3/mmc", "lattice_lengths_A": [4.275, 4.275, 7.102], "face": "(10-10)", "cells_in_the_ending": 1, "outer_planes_before_relaxing": "Sr, Sr at 1.2 Å", "note": "The lattice lengths are the unstrained crystal's, and the bare levels the strained film's.", "bare_work_function_eV": 2.64}, "fit": "4 cells of Sr(10-10) on 7 of GaN(10-10), with [2-423] along [1-21-6], in 115.5 Å² and 228 atoms; the film is strained by −1.8% and −3.2% in the plane and +1.2% along its normal", "values": {"electron_barrier_eV": 1.14, "hole_barrier_eV": 2.06, "work_of_separation_J_per_m2": 1.83, "shortest_distance_across_A": 2.42, "interface_dipole_eV": -1.84}, "standard_errors": {}, "definitions": {"electron_barrier_eV": "The substrate's conduction edge less the Fermi level.", "hole_barrier_eV": "The Fermi level less the substrate's valence edge.", "work_of_separation_J_per_m2": "The energy to part the interface into two relaxed slabs, with the film still strained.", "shortest_distance_across_A": "The shortest distance between an atom of the substrate and one of the film.", "interface_dipole_eV": "How far joining raises the film's levels against the substrate's, from where a common vacuum level puts them."}, "search": ["the learned potential PET-MAD, with D3's dispersion, relaxed 32 placings, and has a work of separation of 1.79 J/m² for this one", "GaN ends, before relaxing and in one cell of its face, in GaN, GaN at 0.9 Å, GaN at 2.8 Å", "Sr ends, before relaxing and in one cell of its face, in Sr, Sr at 1.2 Å"], "other_endings": [], "bonding": "shortest distance across 2.42 Å (Sr–N, the film's atom first); contacts within 1.17 times their covalent radii and 0.7 Å of both atoms' shortest: Sr–N 13.9 per nm² at 2.42–3.05 Å, Sr–Ga 13.9 per nm² at 2.87–3.61 Å", "structure": {"cell_A": [[3.182, 10.366, 0.0], [-9.547, 5.183, 0.0], [0.0, 0.0, 44.8]], "symbols": "Ga N Ga N Ga N Ga N Ga N Ga N Ga N Ga N Ga N Ga N Ga N Ga N Ga N Ga N Ga N Ga N Ga N Ga N Ga N Ga N Ga N Ga N Ga N Ga N Ga N Ga N Ga N Ga N Ga N Ga N Ga N Ga N Ga N Ga N Ga N Ga N Ga N Ga N Ga N Ga N Ga N Ga N Ga N Ga N Ga N Ga N Ga N Ga N Ga N Ga N Ga N Ga N Ga N Ga N Ga N Ga N Ga N Ga N Ga N Ga N Ga N Ga N Ga N Ga N Ga N Ga N Ga N Ga N Ga N Ga N Ga N Ga N Ga N Ga N Ga N Ga N Ga N Ga N Ga N Ga N Ga N Ga N Ga N Ga N Ga N Ga N Ga N Ga N Ga N Ga N Ga N Ga N Ga N Ga N Ga N Ga N Ga N Ga N Sr Sr Sr Sr Sr Sr Sr Sr Sr Sr Sr Sr Sr Sr Sr Sr Sr Sr Sr Sr Sr Sr Sr Sr Sr Sr Sr Sr Sr Sr Sr Sr", "substrate_atoms": 196, "positions_from_the_learned_potential_A": [[-3.18, 10.2, 6.87], [-3.18, 8.41, 6.61], [-4.77, 7.79, 7.41], [-4.77, 5.84, 7.48], [-4.77, 10.35, 9.38], [-4.77, 8.41, 9.33], [-6.36, 7.79, 10.24], [-6.37, 5.83, 10.25], [-3.18, 10.37, 12.09], [-3.18, 8.41, 12.09], [-4.77, 7.77, 13.01], [-4.77, 5.82, 13.01], [-4.77, 10.37, 14.84], [-4.77, 8.41, 14.84], [-6.36, 7.77, 15.76], [-6.36, 5.82, 15.76], [-3.18, 10.37, 17.6], [-3.18, 8.41, 17.6], [-4.77, 7.77, 18.52], [-4.77, 5.82, 18.52], [-4.77, 10.37, 20.33], [-4.78, 8.41, 20.36], [-6.4, 7.76, 21.23], [-6.37, 5.82, 21.27], [-3.18, 10.38, 23.08], [-3.19, 8.42, 23.06], [-4.78, 7.67, 23.71], [-4.77, 5.82, 24.08], [-6.37, 5.01, 6.87], [-3.18, 13.59, 6.61], [-4.77, 12.97, 7.41], [-4.77, 11.02, 7.48], [-7.96, 5.16, 9.38], [-4.77, 13.59, 9.33], [-6.36, 12.97, 10.24], [-6.37, 11.01, 10.25], [-6.36, 5.18, 12.09], [-3.18, 13.6, 12.09], [-4.77, 12.96, 13.01], [-4.77, 11.0, 13.01], [-7.96, 5.18, 14.84], [-4.77, 13.6, 14.84], [-6.36, 12.96, 15.76], [-6.36, 11.0, 15.76], [-6.36, 5.18, 17.6], [-3.18, 13.6, 17.6], [-4.77, 12.96, 18.52], [-4.77, 11.0, 18.52], [-7.96, 5.18, 20.33], [-4.77, 13.6, 20.36], [-6.36, 12.97, 21.28], [-6.36, 11.01, 21.24], [-6.4, 5.14, 23.08], [-3.18, 13.57, 23.11], [-4.75, 12.93, 24.1], [-4.77, 10.92, 24.09], [-0.0, 10.2, 6.87], [0.0, 8.41, 6.61], [-1.59, 7.79, 7.41], [-1.59, 5.84, 7.48], [-1.59, 10.35, 9.38], [-1.59, 8.41, 9.33], [-3.18, 7.79, 10.24], [-3.18, 5.83, 10.25], [-0.0, 10.37, 12.09], [-0.0, 8.41, 12.09], [-1.59, 7.77, 13.01], [-1.59, 5.82, 13.01], [-1.59, 10.37, 14.84], [-1.59, 8.41, 14.84], [-3.18, 7.77, 15.76], [-3.18, 5.82, 15.76], [-0.0, 10.37, 17.6], [-0.0, 8.41, 17.6], [-1.59, 7.77, 18.52], [-1.59, 5.82, 18.52], [-1.58, 10.37, 20.34], [-1.57, 8.42, 20.35], [-3.16, 7.78, 21.2], [-3.18, 5.83, 21.24], [-0.01, 10.34, 23.05], [-0.04, 8.4, 23.11], [-1.64, 7.82, 24.06], [-1.61, 5.84, 24.13], [-3.18, 5.01, 6.87], [-3.18, 3.22, 6.61], [-4.77, 2.61, 7.41], [-1.59, 11.02, 7.48], [-4.77, 5.16, 9.38], [-4.77, 3.22, 9.33], [-3.18, 12.97, 10.24], [-3.18, 11.01, 10.25], [-3.18, 5.18, 12.09], [-3.18, 3.23, 12.09], [-1.59, 12.96, 13.01], [-1.59, 11.0, 13.01], [-4.77, 5.18, 14.84], [-4.77, 3.23, 14.84], [-3.18, 12.96, 15.76], [-3.18, 11.0, 15.76], [-3.18, 5.18, 17.6], [-3.18, 3.23, 17.6], [-1.59, 12.96, 18.52], [-1.59, 11.0, 18.52], [-4.78, 5.17, 20.34], [-4.76, 3.23, 20.37], [-3.18, 12.95, 21.26], [-3.18, 11.0, 21.26], [-3.14, 5.21, 23.04], [-3.15, 3.25, 23.17], [-4.78, 2.61, 24.11], [-1.6, 10.97, 24.07], [-6.37, 10.2, 6.87], [-6.36, 8.41, 6.61], [-7.95, 7.79, 7.41], [-7.96, 5.84, 7.48], [-7.96, 10.35, 9.38], [-7.96, 8.41, 9.33], [0.0, 2.61, 10.24], [-0.0, 0.65, 10.25], [-6.36, 10.37, 12.09], [-6.36, 8.41, 12.09], [-7.96, 7.77, 13.01], [-7.96, 5.82, 13.01], [-7.96, 10.37, 14.84], [-7.96, 8.41, 14.84], [0.0, 2.59, 15.76], [0.0, 0.64, 15.76], [-6.36, 10.37, 17.6], [-6.36, 8.41, 17.6], [-7.96, 7.77, 18.52], [-7.96, 5.82, 18.52], [1.57, 5.19, 20.35], [-7.97, 8.42, 20.36], [-0.0, 2.61, 21.31], [0.01, 0.65, 21.25], [-6.36, 10.38, 23.03], [-6.38, 8.42, 23.09], [-7.94, 7.78, 24.2], [-7.95, 5.76, 24.11], [-6.37, 15.38, 6.87], [-6.36, 13.59, 6.61], [1.59, 7.79, 7.41], [1.59, 5.84, 7.48], [1.59, 10.35, 9.38], [1.59, 8.41, 9.33], [0.0, 7.79, 10.24], [-0.0, 5.83, 10.25], [-6.36, 15.55, 12.09], [-6.36, 13.6, 12.09], [1.59, 7.77, 13.01], [1.59, 5.82, 13.01], [1.59, 10.37, 14.84], [1.59, 8.41, 14.84], [0.0, 7.77, 15.76], [0.0, 5.82, 15.76], [-6.36, 15.55, 17.6], [-6.36, 13.6, 17.6], [1.59, 7.77, 18.52], [1.59, 5.82, 18.52], [1.59, 10.37, 20.34], [1.59, 8.41, 20.37], [0.0, 7.74, 21.28], [-0.01, 5.8, 21.31], [-9.53, 5.2, 23.05], [-6.36, 13.6, 23.15], [1.55, 7.77, 24.09], [1.6, 5.81, 24.01], [-0.0, 5.01, 6.87], [0.0, 3.22, 6.61], [-1.59, 2.61, 7.41], [1.59, 11.02, 7.48], [-1.59, 5.16, 9.38], [-1.59, 3.22, 9.33], [-3.18, 2.61, 10.24], [-0.0, 11.01, 10.25], [-0.0, 5.18, 12.09], [-0.0, 3.23, 12.09], [-1.59, 2.59, 13.01], [1.59, 11.0, 13.01], [-1.59, 5.18, 14.84], [-1.59, 3.23, 14.84], [-3.18, 2.59, 15.76], [0.0, 11.0, 15.76], [-0.0, 5.18, 17.6], [-0.0, 3.23, 17.6], [-1.59, 2.59, 18.52], [1.59, 11.0, 18.52], [-1.57, 5.18, 20.34], [-1.59, 3.23, 20.37], [-3.17, 2.6, 21.3], [-0.0, 11.02, 21.26], [-0.01, 5.17, 23.2], [0.02, 3.2, 23.17], [-1.53, 2.53, 24.18], [1.6, 10.91, 24.04], [-8.08, 6.1, 38.19], [-2.51, 1.57, 36.9], [-7.29, 4.16, 34.53], [1.46, 9.99, 33.19], [-8.09, 6.1, 30.73], [-2.58, 1.57, 29.66], [-6.34, 14.87, 25.92], [0.07, 10.77, 25.97], [-3.3, 12.57, 38.19], [2.26, 8.04, 36.9], [-2.52, 10.64, 34.53], [-6.5, 11.29, 33.19], [-3.31, 12.58, 30.73], [2.27, 8.05, 29.55], [-3.19, 11.01, 26.1], [-6.57, 10.62, 25.93], [-1.71, 8.69, 38.19], [-5.69, 9.34, 36.9], [-0.93, 6.75, 34.53], [-4.91, 7.4, 33.19], [-1.72, 8.69, 30.73], [-5.7, 9.23, 29.56], [-0.37, 6.88, 26.65], [-6.35, 5.68, 26.07], [-0.12, 4.8, 38.19], [-4.1, 5.45, 36.9], [0.67, 2.86, 34.53], [-3.32, 3.51, 33.19], [-0.13, 4.81, 30.73], [-4.03, 5.45, 29.68], [0.22, 2.96, 27.16], [-3.06, 4.65, 25.86]], "relaxed_positions_A": [[-3.18, 10.2, 6.87], [-3.18, 8.41, 6.61], [-4.77, 7.79, 7.41], [-4.77, 5.84, 7.48], [-4.77, 10.35, 9.38], [-4.77, 8.41, 9.33], [-6.36, 7.79, 10.24], [-6.37, 5.83, 10.25], [-3.18, 10.37, 12.09], [-3.18, 8.41, 12.09], [-4.77, 7.77, 13.01], [-4.77, 5.82, 13.01], [-4.77, 10.37, 14.84], [-4.77, 8.41, 14.84], [-6.36, 7.77, 15.76], [-6.36, 5.82, 15.76], [-3.18, 10.37, 17.6], [-3.18, 8.41, 17.6], [-4.77, 7.77, 18.52], [-4.77, 5.82, 18.52], [-4.78, 10.36, 20.34], [-4.78, 8.41, 20.35], [-6.4, 7.78, 21.24], [-6.36, 5.83, 21.25], [-3.2, 10.38, 23.1], [-3.21, 8.42, 23.07], [-4.79, 7.64, 23.73], [-4.77, 5.79, 24.07], [-6.37, 5.01, 6.87], [-3.18, 13.59, 6.61], [-4.77, 12.97, 7.41], [-4.77, 11.02, 7.48], [-7.96, 5.16, 9.38], [-4.77, 13.59, 9.33], [-6.36, 12.97, 10.24], [-6.37, 11.01, 10.25], [-6.36, 5.18, 12.09], [-3.18, 13.6, 12.09], [-4.77, 12.96, 13.01], [-4.77, 11.0, 13.01], [-7.96, 5.18, 14.84], [-4.77, 13.6, 14.84], [-6.36, 12.96, 15.76], [-6.36, 11.0, 15.76], [-6.36, 5.18, 17.6], [-3.18, 13.6, 17.6], [-4.77, 12.96, 18.52], [-4.77, 11.0, 18.52], [-7.95, 5.17, 20.33], [-4.77, 13.59, 20.36], [-6.36, 12.96, 21.29], [-6.37, 11.01, 21.25], [-6.4, 5.15, 23.05], [-3.18, 13.58, 23.1], [-4.76, 12.98, 24.16], [-4.78, 10.94, 24.1], [-0.0, 10.2, 6.87], [0.0, 8.41, 6.61], [-1.59, 7.79, 7.41], [-1.59, 5.84, 7.48], [-1.59, 10.35, 9.38], [-1.59, 8.41, 9.33], [-3.18, 7.79, 10.24], [-3.18, 5.83, 10.25], [0.0, 10.37, 12.09], [0.0, 8.41, 12.09], [-1.59, 7.77, 13.01], [-1.59, 5.82, 13.01], [-1.59, 10.37, 14.84], [-1.59, 8.41, 14.84], [-3.18, 7.77, 15.76], [-3.18, 5.82, 15.76], [0.0, 10.37, 17.6], [0.0, 8.41, 17.6], [-1.59, 7.77, 18.52], [-1.59, 5.82, 18.52], [-1.6, 10.37, 20.34], [-1.58, 8.42, 20.35], [-3.16, 7.78, 21.22], [-3.18, 5.83, 21.25], [-0.02, 10.37, 23.01], [-0.05, 8.42, 23.12], [-1.68, 7.87, 24.16], [-1.6, 5.82, 24.15], [-3.18, 5.01, 6.87], [-3.18, 3.22, 6.61], [-4.77, 2.61, 7.41], [-1.59, 11.02, 7.48], [-4.77, 5.16, 9.38], [-4.77, 3.22, 9.33], [-3.18, 12.97, 10.24], [-3.18, 11.01, 10.25], [-3.18, 5.18, 12.09], [-3.18, 3.23, 12.09], [-1.59, 12.96, 13.01], [-1.59, 11.0, 13.01], [-4.77, 5.18, 14.84], [-4.77, 3.23, 14.84], [-3.18, 12.96, 15.76], [-3.18, 11.0, 15.76], [-3.18, 5.18, 17.6], [-3.18, 3.23, 17.6], [-1.59, 12.96, 18.52], [-1.59, 11.0, 18.52], [-4.77, 5.17, 20.35], [-4.76, 3.23, 20.37], [-3.18, 12.94, 21.28], [-3.19, 10.99, 21.26], [-3.12, 5.21, 23.07], [-3.13, 3.24, 23.2], [-4.77, 2.62, 24.14], [-1.6, 10.98, 24.04], [-6.37, 10.2, 6.87], [-6.36, 8.41, 6.61], [-7.95, 7.79, 7.41], [-7.96, 5.84, 7.48], [-7.96, 10.35, 9.38], [-7.96, 8.41, 9.33], [0.0, 2.61, 10.24], [-0.0, 0.65, 10.25], [-6.36, 10.37, 12.09], [-6.36, 8.41, 12.09], [-7.96, 7.77, 13.01], [-7.96, 5.82, 13.01], [-7.96, 10.37, 14.84], [-7.96, 8.41, 14.84], [0.0, 2.59, 15.76], [0.0, 0.64, 15.76], [-6.36, 10.37, 17.6], [-6.36, 8.41, 17.6], [-7.96, 7.77, 18.52], [-7.96, 5.82, 18.52], [1.57, 5.19, 20.36], [-7.97, 8.42, 20.35], [0.0, 2.6, 21.31], [0.01, 0.65, 21.22], [-6.37, 10.39, 23.05], [-6.38, 8.42, 23.1], [-7.92, 7.76, 24.23], [-7.96, 5.75, 24.07], [-6.37, 15.38, 6.87], [-6.36, 13.59, 6.61], [1.59, 7.79, 7.41], [1.59, 5.84, 7.48], [1.59, 10.35, 9.38], [1.59, 8.41, 9.33], [0.0, 7.79, 10.24], [-0.0, 5.83, 10.25], [-6.36, 15.55, 12.09], [-6.36, 13.6, 12.09], [1.59, 7.77, 13.01], [1.59, 5.82, 13.01], [1.59, 10.37, 14.84], [1.59, 8.41, 14.84], [0.0, 7.77, 15.76], [0.0, 5.82, 15.76], [-6.36, 15.55, 17.6], [-6.36, 13.6, 17.6], [1.59, 7.77, 18.52], [1.59, 5.82, 18.52], [1.59, 10.36, 20.34], [1.58, 8.41, 20.37], [-0.01, 7.75, 21.31], [-0.01, 5.8, 21.31], [-9.53, 5.2, 23.01], [-6.36, 13.6, 23.14], [1.57, 7.81, 24.09], [1.57, 5.82, 24.05], [-0.0, 5.01, 6.87], [0.0, 3.22, 6.61], [-1.59, 2.61, 7.41], [1.59, 11.02, 7.48], [-1.59, 5.16, 9.38], [-1.59, 3.22, 9.33], [-3.18, 2.61, 10.24], [-0.0, 11.01, 10.25], [0.0, 5.18, 12.09], [0.0, 3.23, 12.09], [-1.59, 2.59, 13.01], [1.59, 11.0, 13.01], [-1.59, 5.18, 14.84], [-1.59, 3.23, 14.84], [-3.18, 2.59, 15.76], [0.0, 11.0, 15.76], [0.0, 5.18, 17.6], [0.0, 3.23, 17.6], [-1.59, 2.59, 18.52], [1.59, 11.0, 18.52], [-1.58, 5.17, 20.35], [-1.59, 3.23, 20.37], [-3.17, 2.61, 21.33], [-0.0, 11.03, 21.22], [-0.02, 5.15, 23.19], [0.04, 3.19, 23.16], [-1.49, 2.47, 24.22], [1.59, 10.88, 24.01], [-7.98, 6.07, 38.13], [-2.41, 1.54, 36.84], [-7.19, 4.13, 34.46], [1.56, 9.97, 33.12], [-7.99, 6.08, 30.66], [-2.52, 1.55, 29.5], [-6.37, 15.02, 25.84], [-0.02, 10.31, 25.88], [-3.21, 12.55, 38.13], [2.36, 8.02, 36.84], [-2.42, 10.61, 34.46], [-6.4, 11.26, 33.12], [-3.22, 12.55, 30.66], [2.38, 8.0, 29.31], [-3.16, 11.26, 26.14], [-6.49, 10.67, 25.92], [-1.62, 8.66, 38.13], [-5.6, 9.31, 36.84], [-0.83, 6.72, 34.46], [-4.81, 7.37, 33.12], [-1.62, 8.67, 30.66], [-5.59, 9.2, 29.49], [-0.23, 6.48, 26.25], [-6.35, 5.28, 26.01], [-0.02, 4.78, 38.13], [-4.0, 5.43, 36.84], [0.76, 2.84, 34.46], [-3.22, 3.49, 33.12], [-0.03, 4.78, 30.66], [-3.94, 5.44, 29.64], [0.4, 2.86, 27.26], [-3.05, 4.51, 25.88]], "largest_force_eV_per_A": 0.051}, "notes_on_the_results": {"warnings": ["The joined cell has rearranged, moving an atom of Sr in Sr by 2.6 Å, and another search could end elsewhere."]}, "run_times": ["structure search with the learned potential PET-MAD and D3 (228 atoms): 551 s on 16 vCPUs (AMD EPYC).", "r²SCAN+rVV10 potentials and edges of a bulk crystal in our DFT code (4 atoms): 6 s on 16 vCPUs (Intel Xeon).", "HSE06 band edges of a bulk crystal in our DFT code (4 atoms): 9 s on 16 vCPUs (Intel Xeon).", "r²SCAN+rVV10 relaxation of a slab in our DFT code, 2 runs (196 to 228 atoms): 204 to 1,053 s each on 16 vCPUs (AMD EPYC, Intel Xeon).", "r²SCAN+rVV10 single point of a slab in our DFT code, 2 runs (196 to 228 atoms): 183 to 719 s each on 60 vCPUs (AMD EPYC, Intel Xeon).", "r²SCAN+rVV10 relaxation of a slab in our DFT code (32 atoms): 60 s on 16 vCPUs (Intel Xeon).", "r²SCAN+rVV10 single point of a slab in our DFT code (32 atoms): 107 s on 16 vCPUs (AMD EPYC)."]}